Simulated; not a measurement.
{"formula": "K2PoTeO6", "space_group": "Fm-3m", "property": "band gap", "method": {"name": "HSE06, without phonons or spin–orbit coupling, but for the values that name the coupling", "program": "dft", "known_error": "We have no test against measurement on compounds of Po or At, and in our tests on 56 of Tl, Pb or Bi, HSE06 without spin–orbit coupling missed the measured gap by 0.5 eV on average, and was usually too wide."}, "notes": ["The change that spin–orbit coupling makes to the gap is from HSE06 made self-consistent with it.", "In our tests on 16 gaps under 4 eV, HSE06 with the coupling was 0.2 eV narrower than measured on average, and it can be 1 eV narrower in an ionic crystal.", "The remaining notes are on the crystal's structure and ground state.", "Nearly all the compounds of Po from which the hull is built are copies of like elements' compounds, so a missing competing phase is likelier than usual."], "structure": {"cell": {"a": 8.269}, "sites": [["K", "8c", 0.25, 0.25, 0.25], ["Po", "4a", 0, 0, 0], ["Te", "4b", 0.5, 0.5, 0.5], ["O", "24e", 0.2661, 0, 0]], "relaxed_in": "r²SCAN", "starting_structure": "a guess, made by putting other elements into another crystal's structure, with its cell estimated from like compounds, by learned potentials and a fit to DFT's volumes"}, "values": {"band_gap_eV": 2.01, "gap_type": "indirect", "valence_top_at": "X", "conduction_bottom_at": "L", "least_direct_gap_eV": 3.22, "least_direct_gap_at": "L", "band_gap_with_spin_orbit_eV": 1.69, "least_direct_gap_with_spin_orbit_eV": 2.96}, "ground_state": {"method": "r²SCAN", "program": "dft", "energy_above_hull_meV_per_atom": 0, "band_gap_eV": 1.55, "band_gap_with_spin_orbit_eV": 1.27, "magnetic_order": "none"}, "run_times": {"this_property": ["HSE06 single point (10 atoms, 4×4×4 k-mesh): 9 s on 16 vCPUs (AMD EPYC).", "HSE06 single point with band energies (10 atoms, 3×3×3 k-mesh, bands at 2 k-points): 11 s on 16 vCPUs (Intel Xeon).", "HSE06+SOC single point with band energies (10 atoms, 3×3×3 k-mesh, bands at 2 k-points): 1.7 min on 16 vCPUs (Intel Xeon).", "Together these used 32 vCPU-minutes."]}}